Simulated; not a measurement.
{"subject": "Segregation of C to the Σ5 (310)[001] symmetric tilt boundary of Nb (bcc)", "series": ["Guests at the Σ5 (310)[001] symmetric tilt boundary of Nb (bcc), in which the guest changes", "C at the grain boundaries of Nb (bcc), in which the boundary changes", "C at the Σ5 (310)[001] symmetric tilt boundary of bcc metals, in which the host changes"], "method": "Plane-wave PAW r²SCAN, at a cutoff of 390 eV, with no spin–orbit coupling, zero-point energy or entropy. The periodic cell has 140 sites and one guest for every 0.86 nm² of the boundary, 9.8 Å from its images. Its size is fixed, and its second boundary, whose atoms are held, is 14.8 Å away. The learned potential PET-MAD proposed forms at the boundary from 56 starts. r²SCAN relaxed 7 of those forms, mostly the likeliest to be lowest. The perfect crystal, in a cell of 128 sites, was searched likewise. The starts had the guest both on sites and in holes, and an atom that it replaces goes to the perfect crystal. A guest beside a vacancy wasn't tried, and a large one may lie lower there. Relaxations ran to 0.015 eV/Å, looser than the program's default, on 4 k-points with a Gaussian smearing of 0.25 eV. Each energy is a single point on 22 k-points, at a smearing of 0.15 eV, with a search for lower electronic states, extrapolated to no smearing. In those the program solves a few k-points and interpolates to the rest, which isn't its default, and the search's trials take a coarser mesh. The other cells' meshes are about as dense. The other methods are such single points on r²SCAN's lowest structures, scaled to their own volume of Nb: PBEsol (390 eV, lengths × 0.99) and RPBE (390 eV, lengths × 1.0079). Neighbours are an element's atoms up to 1.25 times as far as its nearest. A segregation energy is a form's energy less that of the guest's lowest form in the perfect crystal, so a negative one means that the boundary binds it. Whether the guest would dissolve or precipitate isn't tested.", "known_errors": "In our tests on 14 cases in metals, twice the area moved the lowest segregation energy by 0.04 eV on average (6% of the mean size, and at most 0.20 eV), and the change in the work of separation by 0.05 eV on average (5% of the mean size, and at most 0.39 eV). Harder searches on other potentials found a form over 0.05 eV lower, in the bulk or at the boundary, in none of 40 random cases, and on the faces in 1 of 40.", "lab_check": "This sort missed its lab check, of segregation energies in metals. Differences between guests' enthalpies in one metal were off by 0.43 eV, or 139% of their measured size. The median of three of our higher-energy boundaries stood for a polycrystal. Ours is the lowest site's energy at 0 K, while a measurement is made hot, and averages over many sites.", "clean_boundary": {"method": "r²SCAN", "crystal": "bcc", "sigma": 5, "disorientation_deg": 36.87, "energy_J_m2": 1.189, "excess_volume_A": 0.21, "work_of_separation_J_m2": 3.65, "roomiest_hole_radius_A": 2.06, "roomiest_hole_radius_in_the_bulk_A": 1.85, "repeat_in_coincidence_cells": 1, "found_by": "A search of 3,073 trials on interatomic potentials, ranked by the learned PET-MAD, varied the grains' slide, the boundary's number of atoms and its repeat, at the crystal's composition. r²SCAN relaxed the lowest candidates, and this is the lowest of those that ended soundly, or the simplest that ties with it. Another form lies within 3% of its energy."}, "doubts": ["Some of these results are doubtful; see the notes after them."], "in_the_perfect_crystal": [{"form": "interstitial", "r²SCAN": {"nearest_site_of_the_clean_cell_A": 1.65, "guest_to_neighbours_A": {"Nb": [2.07, 2.07, 2.23, 2.23, 2.23, 2.23]}, "guest_Voronoi_volume_A3": 10.3, "largest_move_of_the_host_A": 0.42, "guest_Bader_charge_e": -1.88}}], "at_the_boundary": [{"form": "interstitial, 0.5 Å from the plane", "such_places_per_nm2": 11.59, "r²SCAN": {"nearest_site_of_the_clean_cell_A": 1.81, "guest_to_neighbours_A": {"Nb": [2.28, 2.28, 2.35, 2.36, 2.38, 2.38, 2.44, 2.49]}, "guest_Voronoi_volume_A3": 11.2, "largest_move_of_the_host_A": 0.66, "guest_Bader_charge_e": -1.81}}, {"form": "interstitial, 3.1 Å from the plane", "such_places_per_nm2": 11.59, "r²SCAN": {"nearest_site_of_the_clean_cell_A": 1.39, "guest_to_neighbours_A": {"Nb": [2.09, 2.11, 2.21, 2.22, 2.23, 2.25]}, "guest_Voronoi_volume_A3": 10.5, "largest_move_of_the_host_A": 0.71, "guest_Bader_charge_e": -1.89, "segregation_energy_eV": -0.09}}, {"form": "interstitial, 2.1 Å from the plane", "such_places_per_nm2": 11.59, "r²SCAN": {"nearest_site_of_the_clean_cell_A": 1.51, "guest_to_neighbours_A": {"Nb": [2.1, 2.13, 2.2, 2.21, 2.23, 2.25]}, "guest_Voronoi_volume_A3": 10.5, "largest_move_of_the_host_A": 0.66, "guest_Bader_charge_e": -1.88, "segregation_energy_eV": -0.05}}, {"form": "interstitial, 3.3 Å from the plane", "such_places_per_nm2": 11.59, "r²SCAN": {"nearest_site_of_the_clean_cell_A": 1.62, "guest_to_neighbours_A": {"Nb": [2.06, 2.09, 2.2, 2.2, 2.21, 2.21]}, "guest_Voronoi_volume_A3": 10.1, "largest_move_of_the_host_A": 0.46, "guest_Bader_charge_e": -1.88, "segregation_energy_eV": 0.01}}, {"form": "interstitial, 2.1 Å from the plane", "such_places_per_nm2": 11.59, "r²SCAN": {"nearest_site_of_the_clean_cell_A": 1.69, "guest_to_neighbours_A": {"Nb": [2.09, 2.1, 2.2, 2.22, 2.25, 2.26]}, "guest_Voronoi_volume_A3": 10.6, "largest_move_of_the_host_A": 0.46, "guest_Bader_charge_e": -1.84, "segregation_energy_eV": 0.02}}, {"form": "interstitial, 1.0 Å from the plane", "such_places_per_nm2": 11.59, "r²SCAN": {"nearest_site_of_the_clean_cell_A": 1.7, "guest_to_neighbours_A": {"Nb": [2.09, 2.1, 2.18, 2.2, 2.29, 2.29]}, "guest_Voronoi_volume_A3": 10.6, "largest_move_of_the_host_A": 0.52, "guest_Bader_charge_e": -1.86, "segregation_energy_eV": 0.26}}], "cohesion": {"method": "The cell is parted at the weakest cut that was found for the clean boundary (others may be as weak) by 13 Å of vacuum, with a dipole correction, and relaxed. The change in the work of separation is the guest's energy on the faces less that in its lowest form at the boundary (Rice and Wang's measure), so a positive one strengthens it and a negative one embrittles it. This is ideal brittle parting, with no plasticity, and it matters only as far as the guest gathers there. r²SCAN relaxed 3 of the potential's forms on the faces.", "lab_check": "This sort passed its lab check, of the sign of a guest's effect on cohesion in metals. Most of those measurements are loose, and the size of the change is unchecked.", "with_the_guest_in_its_lowest_form_on_or_just_under_either_face": {"form": "added, in the outermost plane of a face", "r²SCAN": {"guest_to_neighbours_A": {"Nb": [2.17, 2.17, 2.21, 2.21, 2.29]}, "largest_move_of_the_host_A": 0.26, "guest_Bader_charge_e": -1.71, "change_in_work_function_eV": 0.05, "segregation_energy_eV": -0.26}, "change_in_work_of_separation_eV_per_guest": {"r²SCAN": 0.82, "PBEsol": 0.96, "RPBE": 0.71}, "at_this_coverage": {"r²SCAN": {"J_m2": 0.15, "percent_of_the_clean_work": 4.2}}, "agreement": "The methods agree on the sign. In r²SCAN, PBEsol and RPBE it raises the work of separation of the boundary. They span 0.25 eV, or 26% of the largest."}, "with_the_guest_left_where_that_cut_finds_it": "the same form"}, "structure": {"about": "The lowest form at the boundary, relaxed in r²SCAN, in Å, from the guest outwards. The boundary is normal to z.", "cell": [[8.259, 5.223, 0.0], [-8.259, 5.223, 0.0], [0.0, 0.0, 29.671]], "atoms": "C 0.00 0.00 0.00; Nb 1.58 -1.65 -0.05; Nb -1.58 -1.65 0.02; Nb -1.49 1.31 1.27; Nb -0.11 -0.65 -2.27; Nb 0.11 -0.77 2.25; Nb 1.46 1.39 -1.27; Nb 1.70 1.27 1.21; Nb -1.70 1.35 -1.22; Nb -0.01 3.62 0.01; Nb 3.20 -0.64 -2.19; Nb -3.20 -0.79 2.18; Nb -0.13 -3.78 -1.28; Nb 0.15 2.43 3.25; Nb 0.13 -3.89 1.20; Nb -3.43 -0.64 -2.15; Nb 3.42 -0.79 2.15; Nb -0.15 2.60 -3.25; Nb 1.53 -2.63 -3.28; Nb -1.52 -2.81 3.23; Nb -1.49 0.30 4.29; Nb -1.81 -2.63 -3.26; Nb 1.49 0.51 -4.31; Nb 1.81 -2.81 3.22; Nb 1.85 0.30 4.26; Nb -1.85 0.50 -4.28; Nb -3.18 2.41 3.23; Nb -4.83 1.29 1.19; Nb 4.82 1.44 -1.27; Nb 3.17 2.60 -3.25; Nb 4.96 -1.78 -0.01; Nb -4.98 -1.77 0.02; Nb 3.46 2.41 3.22; Nb 5.07 1.29 1.20; Nb -3.44 2.60 -3.25; Nb -5.05 1.43 -1.29; Nb -0.21 -1.59 -5.37; Nb 0.21 -1.83 5.32; Nb -0.18 -4.74 -4.25; Nb 3.10 -1.59 -5.35; Nb -4.78 0.29 4.22; Nb 4.78 0.49 -4.25; Nb -3.09 -1.83 5.32; Nb -1.44 3.41 5.32; Nb 0.18 -4.92 4.23; Nb 0.25 1.28 6.37; Nb 1.87 3.40 5.31; Nb -3.51 -1.58 -5.34; Nb -0.24 1.56 -6.40; Nb 1.44 3.64 -5.33; Nb 3.51 -1.83 5.30; Nb 5.14 0.29 4.22; Nb -5.14 0.49 -4.25; Nb -1.86 3.64 -5.33; Nb 6.48 -0.64 -2.14; Nb -6.49 -0.78 2.16; Nb -6.72 -0.64 -2.14; Nb 6.72 -0.77 2.16; Nb -3.07 1.28 6.36; Nb 3.06 1.56 -6.39; Nb 3.55 1.28 6.35; Nb -3.55 1.56 -6.39; Nb 1.41 -3.67 -6.40; Nb 1.38 -0.50 -7.43; Nb -1.38 -0.82 7.40; Nb -1.89 -3.67 -6.39; Nb -1.41 -3.95 6.36; Nb 1.93 -0.82 7.39; Nb -1.93 -0.50 -7.42; Nb 1.89 -3.95 6.36; Nb 0.28 4.41 7.39; Nb 4.68 -0.50 -7.42; Nb -4.68 -0.82 7.40; Nb -0.28 4.73 -7.41; Nb -1.35 2.30 8.43; Nb -0.32 -2.57 -8.48; Nb 0.30 -2.92 8.43; Nb 1.95 2.30 8.43; Nb 1.33 2.66 -8.48; Nb -5.23 -0.49 -7.41; Nb 5.23 -0.82 7.39; Nb -1.96 2.66 -8.48; Nb 2.99 -2.57 -8.48; Nb -3.00 -2.93 8.43; Nb 0.33 0.19 9.48; Nb -0.34 0.59 -9.53; Nb -3.62 -2.57 -8.48; Nb 3.61 -2.92 8.42; Nb -2.98 0.18 9.48; Nb 2.96 0.59 -9.53; Nb 3.63 0.18 9.48; Nb -3.64 0.58 -9.53; Nb 1.26 -1.52 -10.57; Nb -1.29 -1.92 10.53; Nb -2.04 -1.51 -10.57; Nb 2.01 -1.92 10.53; Nb 0.36 3.30 10.54; Nb -0.39 3.71 -10.57; Nb -6.28 0.19 9.48; Nb 6.27 0.58 -9.53; Nb -2.94 3.30 10.53; Nb 4.57 -1.51 -10.57; Nb -4.60 -1.92 10.53; Nb -1.29 1.17 11.57; Nb 6.93 0.19 9.48; Nb 2.01 1.17 11.56; Nb -6.95 0.58 -9.53; Nb 1.26 1.68 -11.65; Nb -5.35 -1.51 -10.57; Nb -2.04 1.68 -11.65; Nb -0.39 -3.55 -11.65; Nb 0.36 -4.05 11.56; Nb -4.59 1.17 11.56; Nb -0.37 -0.40 -12.57; Nb 4.56 1.68 -11.65; Nb 0.39 -0.90 12.64; Nb 5.32 1.17 11.56; Nb 2.94 -0.40 -12.57; Nb -5.34 1.68 -11.65; Nb -2.91 -0.90 12.64; Nb -3.67 -0.40 -12.57; Nb 3.70 -0.90 12.64; Nb -1.26 4.33 12.64; Nb 0.46 2.22 13.56; Nb -1.19 -3.01 13.56; Nb -2.84 2.22 13.56; Nb 6.24 -0.40 -12.57; Nb 2.11 -3.01 13.56; Nb 0.99 -2.45 -13.82; Nb -6.21 -0.90 12.64; Nb -0.66 2.77 -13.82; Nb -2.31 -2.45 -13.82; Nb 3.76 2.22 13.56; Nb 2.64 2.77 -13.82; Nb -6.97 -0.40 -12.57; Nb 4.29 -2.45 -13.82; Nb -1.49 0.16 14.81; Nb 1.82 0.16 14.81; Nb -4.79 0.16 14.81; Nb 0.17 -5.06 14.81; Nb 5.12 0.16 14.81"}, "notes_on_the_results": {"doubts": ["A form that counts at the boundary moves three or more of the host's atoms by over 0.6 Å in this narrow cell, so its energy may depend on the coverage. ", "In its lowest form at the boundary the two sides have sheared by 0.6 Å, which one atom couldn't do to a wide boundary, so its energy depends on the cell's coverage."]}, "run_times": ["relaxations with the learned potential PET-MAD, which propose the guest's sites, 3 runs (128 to 140 atoms): 93 to 230 s each on 16 vCPUs (AMD EPYC).", "r²SCAN relaxation, 26 runs (128 to 141 atoms): 155 to 3,326 s each on 8 vCPUs (AMD EPYC, Intel Xeon).", "r²SCAN single point, with a search for lower electronic states, in the DFT code, 3 runs (128 to 141 atoms): 241 to 1,592 s each on 16 vCPUs (AMD EPYC, Intel Xeon 6975P-C).", "r²SCAN single point, with a search for lower electronic states, in the DFT code, 2 runs (129 to 141 atoms): 29 to 45 s each on one H100.", "PBEsol stresses of the perfect crystal, for its lattice, in the DFT code (1 atoms): 9 s on 16 vCPUs (AMD EPYC).", "PBEsol single point, with a search for lower electronic states, in the DFT code, 3 runs (128 to 140 atoms): 13 to 24 s each on one H200.", "RPBE stresses of the perfect crystal, for its lattice, in the DFT code (1 atoms): 7 s on 16 vCPUs (AMD EPYC).", "RPBE single point, with a search for lower electronic states, in the DFT code, 3 runs (128 to 140 atoms): 17 to 28 s each on one H200.", "r²SCAN single point, with a search for lower electronic states, in the DFT code, 6 runs (140 to 141 atoms): 41 to 63 s each on one H200.", "PBEsol single point, with a search for lower electronic states, in the DFT code, 3 runs (140 to 141 atoms): 22 to 31 s each on one H100.", "RPBE single point, with a search for lower electronic states, in the DFT code (141 atoms): 387 s on 16 vCPUs (AMD EPYC).", "RPBE single point, with a search for lower electronic states, in the DFT code, 2 runs (140 to 141 atoms): 25 to 32 s each on one H100."]}